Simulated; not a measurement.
{"property": "local vibrational modes of a defect", "host": "bixbyite Sc₂O₃", "formula": "Sc2O3", "defect": "a vacancy of O paired with an interstitial H", "symbol": "v_O–H_i", "charge": "+1", "space_group_of_the_host": "Ia-3", "series": ["Local modes of an interstitial H paired with another defect, in bixbyite Sc₂O₃", "Local modes of v_O–H_i in bixbyite Sc₂O₃, by charge", "Local modes of v_O–H_i(+1) across hosts"], "method": "Every value is calculated by DFT, and not measured, in the plane-wave PAW program VASP 6.6.1, and is in the meta-GGA r²SCAN unless it's under another method's name. The cell has 80 sites, on the lattice of r²SCAN in our DFT code, with one mean-value k-point, a cutoff of 500 eV and the PAW files H_GW, O_GW_new and Sc_sv_GW. Its charge has a uniform background, and its forces no correction for that. Each run began with a rough one in PBEsol, from neutral atoms, whose mismatch in charge can set off a BRMIX warning there. The form and spin that it starts from were the lowest at this charge in HSE06, in a search of many sites, shapes and spins in our DFT code, on an earlier build, in which this charge is stable for some Fermi levels. That leaves out states whose carrier spreads into the host's bands. Such a search misses a lower form in about 4% of cases. r²SCAN relaxed that start, and moved the light atom (H#1) by ±0.02 Å along three axes. The other force constants began as the perfect supercell's in r²SCAN, with guessed springs for new bonds. Those that a local mode needs were then calculated, by further moves along it, until at least 95% of it lay along calculated moves. That analysis is by our own code. To compare methods, the screened hybrid HSE06 and the GGAs PBEsol and RPBE were each set to relax the defect in that cell, and to move it there along the highest of those modes, up to three (only the highest of a degenerate set), allowing for a small change in their shape. All keep that one lattice. Each method's own would change its values. There is no dispersion term, spin–orbit coupling, temperature or zero-point expansion of the lattice.", "lab_check": "For modes of H, r²SCAN passed a check against 43 measured lines, mostly stretches, in Si, Ge, III–V and II–VI compounds and oxides. Taking the anharmonic fundamental where one is given, it was 3.3% off on average and 12% at worst, and its changes between defects in one host were 15% off, with the right sign in all 61 that were over 3%. Ten of those stretches have only a harmonic value, which was 5% too high on average. With the same anharmonic shifts, HSE06 was about 4% off (mostly too high), PBEsol 6% (mostly too low) and RPBE 3%. Over both H and heavier atoms, 45 isotope shifts were 4.6% off. Most of the measured lines were read in abstracts, reviews and tables, and no mode in a gap of the host's bands was among them.", "known_error": "In 95 defects in oxides, nitrides and other crystals with wide gaps, a cell of about twice this size changed local modes by 0.5% on average and 2.6% at most, but for one that relaxed otherwise. A 2×2×2 k-mesh changed those of about 120 defects by 0.2% on average and 3% at most. Harder PAW files at 950 eV changed 115 defects' modes by 0.5% on average and 7% at most. Moving every atom changed three defects' by at most 0.2%. A mode near a band's edge can count as local in one cell and not in another, and one can be missed if it's weakly localised, above all in a gap, or if it lies mostly on a displaced neighbour. Under 1,000 cm⁻¹ HSE06's values, which come from its forces, are now and then rough. ", "definitions": "A local mode here lies outside the perfect crystal's phonon bands (over 1% above their top, or in a gap and 2.5% clear of them), and has at least 30% of its kinetic energy on the light atoms and their neighbours. The defect's other atoms may have modes of their own, which are given apart, and only where they were calculated and lie over 2% above the bands. The point group is that of the atoms within about 3 Å of the defect, to 0.05 Å. Modes that it makes degenerate are given as one, at their mean, since the cell's shape and its k-points can split them, and can lower the point group too. Wavenumbers are harmonic unless they're called anharmonic, and are for each element's commonest isotope. Whether a mode shows in infrared absorption or Raman scattering isn't calculated. A light atom's force constants and own wavenumbers are with every other atom held, along its three principal axes, and aren't lines of a spectrum. Its quartiles are those of the wavenumbers among which its kinetic energy along that axis is shared once all atoms move. Inside the host's bands these are rough, since they rest mostly on the perfect crystal's force constants, and are no sharp lines. A small v is a vacancy.", "notes": ["In the search the H simply filled the vacancy's site, so this is substitutional H."], "structure_in_r²SCAN": {"shape": "One H lies on a 4-fold site of O, with 4 Sc at 2.17 to 2.26 Å.", "point_group": "C1", "atoms_Å": {"H#1": "0.000 0.000 0.000", "Sc#2": "-0.975 1.112 -1.594", "Sc#3": "-0.968 -1.482 1.346", "Sc#4": "1.618 0.735 1.350", "Sc#5": "1.226 -1.455 -1.219", "O#6": "0.461 -0.102 -2.607", "O#7": "0.371 -0.458 2.596", "O#8": "2.634 -0.438 -0.090", "O#9": "0.458 -2.640 0.331"}, "largest_force_left_eV/Å": 0.005}, "electrons_in_r²SCAN": {"net_spin_μB": 0, "least_gap_within_one_spin_at_the_k_point_eV": 4.58, "energies_of_other_net_spins_above_it_unrelaxed_eV": {"2 μB": 4.58}}, "top_of_the_host's_phonon_bands_in_r²SCAN": "703 cm⁻¹, from the force constants of a perfect cell of 160 sites. Those lack the long-range field of the longest longitudinal optical waves, which may lie higher, or in a gap. Without that field a gap among the optical bands can also close, and a mode in it then isn't listed.", "local_modes": [{"r²SCAN_wavenumber_cm⁻¹": 1151, "degeneracy": 1, "lies": "64% above the host's phonon bands", "shares_of_its_kinetic_energy": {"H#1": 0.97}, "moves_for_a_longest_of_1": {"H#1": "0.29 -0.48 0.83"}, "changes_of_bonds_with_those_moves": {"H#1–Sc#2": 0.99, "H#1–Sc#3": -0.7, "H#1–Sc#4": -0.55, "H#1–O#6": 0.76, "H#1–O#7": -0.95, "H#1–O#8": -0.34, "H#1–O#9": -0.63}, "direction_of_H#1's_move": "22° from a ⟨110⟩ direction", "isotopes_in_r²SCAN": [{"change": "D in place of H at H#1", "wavenumber_cm⁻¹": 828, "shift_cm⁻¹": -322.8, "ratio_of_H's_to_D's": 1.39}], "by_method_cm⁻¹": {"r²SCAN": 1151, "HSE06": 1158, "PBEsol": 1097, "RPBE": 1147}, "methods'_range_as_%_of_their_mean": 5.4}, {"r²SCAN_wavenumber_cm⁻¹": 960, "degeneracy": 1, "lies": "37% above the host's phonon bands", "shares_of_its_kinetic_energy": {"H#1": 0.95}, "moves_for_a_longest_of_1": {"H#1": "-0.73 0.44 0.52"}, "changes_of_bonds_with_those_moves": {"H#1–Sc#2": -0.18, "H#1–Sc#3": -0.34, "H#1–Sc#5": 0.96, "H#1–O#6": 0.67, "H#1–O#7": -0.33, "H#1–O#8": 0.84, "H#1–O#9": 0.51}, "direction_of_H#1's_move": "12° from a ⟨111⟩ direction", "isotopes_in_r²SCAN": [{"change": "D in place of H at H#1", "no_value": "It then mixes with other modes, or no longer counts as local."}], "by_method_cm⁻¹": {"r²SCAN": 960, "HSE06": 945, "PBEsol": 911, "RPBE": 947}, "methods'_range_as_%_of_their_mean": 5.2}, {"r²SCAN_wavenumber_cm⁻¹": 879, "degeneracy": 1, "lies": "25% above the host's phonon bands", "shares_of_its_kinetic_energy": {"H#1": 0.9}, "moves_for_a_longest_of_1": {"H#1": "-0.62 -0.75 -0.22"}, "changes_of_bonds_with_those_moves": {"H#1–Sc#3": -0.64, "H#1–Sc#4": 0.83, "H#1–Sc#5": -0.27, "H#1–O#6": -0.15, "H#1–O#7": 0.18, "H#1–O#8": 0.5, "H#1–O#9": -0.63}, "direction_of_H#1's_move": "14° from a ⟨110⟩ direction", "isotopes_in_r²SCAN": [{"change": "D in place of H at H#1", "no_value": "It then mixes with other modes, or no longer counts as local."}], "by_method_cm⁻¹": {"r²SCAN": 879, "HSE06": 881, "PBEsol": 850, "RPBE": 886}, "methods'_range_as_%_of_their_mean": 4.1}], "light_atoms_in_r²SCAN": [{"atom": "H#1", "neighbours_Å": {"Sc#2": 2.174, "Sc#3": 2.224, "Sc#4": 2.232, "Sc#5": 2.259, "O#6": 2.649, "O#7": 2.663, "O#8": 2.672, "O#9": 2.7}, "principal_axes": [{"axis": "0.29 -0.48 0.83", "force_constant_eV/Å²": 4.81, "own_wavenumber_cm⁻¹": 1140, "quartiles_cm⁻¹": [1150, 1150, 1150]}, {"axis": "-0.73 0.44 0.52", "force_constant_eV/Å²": 3.3, "own_wavenumber_cm⁻¹": 943, "quartiles_cm⁻¹": [960, 960, 960]}, {"axis": "0.62 0.75 0.23", "force_constant_eV/Å²": 2.7, "own_wavenumber_cm⁻¹": 853, "quartiles_cm⁻¹": [880, 880, 880]}], "harmonic_zero_point_energy_saved_by_D_meV": 53}], "bonds_by_method_Å": {"mean from H#1 to Sc#2, Sc#3, Sc#4 and Sc#5": {"r²SCAN": 2.222, "HSE06": 2.226, "PBEsol": 2.225, "RPBE": 2.211}}, "host_crystal": {"primitive_cell_Å": ["4.9169 4.9169 4.9169", "4.9169 -4.9169 -4.9169", "-4.9169 4.9169 -4.9169"], "supercell_matrices": {"80 sites": [[1, 0, 1], [0, 1, 1], [-1, -1, 0]]}}, "run_times": ["r²SCAN relaxation, force constants and local modes, in VASP, in the small cell (80 atoms): 1,557 s on 16 vCPUs (AMD EPYC).", "HSE06 relaxation and displacements, in VASP, in the small cell (80 atoms): 4,310 s on 32 vCPUs (Intel Xeon).", "PBEsol relaxation and displacements, in VASP, in the small cell (80 atoms): 418 s on 16 vCPUs (AMD EPYC).", "RPBE relaxation and displacements, in VASP, in the small cell (80 atoms): 1,439 s on 16 vCPUs (AMD EPYC).", "r²SCAN single point at another spin, in VASP, in the small cell (80 atoms): 369 s on 16 vCPUs (Intel Xeon)."]}